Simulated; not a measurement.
{"series": "Pairs of a vacancy of In with a defect on a site of In in crystalline InGaZnO4 with Ga and Zn ordered, at the charge -1", "what_changes": "the partner", "about": "These values are gathered from the members' own records, and the series may have further members that aren't given here. A pair of members is compared in the methods that have both. The methods disagree on it if two put it in opposite orders, each by more than any stated margin, and it's otherwise too close to tell if one is within that margin. Signs are counted likewise. A percentage is null where the mean size is within the margin. Agreement between methods doesn't show that they're right.", "quantities": [{"quantity": "the relaxation volume with the Fermi level tied to the valence band's edge, in Å³", "methods_and_checks": ["Plane-wave PAW DFT, from supercells' stresses, with each method on its own lattice. Against measurements, and as a share of their mean size, HSE06 missed the volumes of 12 dopants in Si, Ge, GaAs and diamond by 20% on average, the pressure shifts of 16 levels in Si, Ge, GaAs and InP by 19%, and the traceless dipoles of 6 defects in Si and diamond by 26%, with every clear sign right. Most of those levels' shifts are largely the band's own. No other host was checked, and so no oxide or nitride."], "members": [{"member": "Hf on a site of In", "HSE06": 0.8, "DD-r²SCAN": 0.9, "HSEsol": 0.5}, {"member": "Sn on a site of In", "HSE06": -0.4, "DD-r²SCAN": -0.6, "HSEsol": -0.8}, {"member": "W on a site of In", "HSE06": -2.3, "DD-r²SCAN": -2.3, "r²SCAN": -3.5}], "agreement": {"margin": 0.7, "all methods": {"on_each_member's_sign": {"agree": 1, "disagree": 0, "too_close_to_tell": 2}, "on_each_pair's_order": {"agree": 3, "disagree": 0}}, "DD-r²SCAN against HSE06": {"on_each_member's_sign": {"agree": 2, "disagree": 0, "too_close_to_tell": 1}, "on_each_pair's_order": {"agree": 3, "disagree": 0}, "mean_difference": -0.0333, "mean_absolute_difference_as_percent_of_the_mean_size": 8.6, "mean_absolute_difference_in_changes_between_members_as_percent_of_their_mean_size": 9.7}, "HSEsol against HSE06": {"on_each_member's_sign": {"agree": 0, "disagree": 0, "too_close_to_tell": 2}, "on_each_pair's_order": {"agree": 1, "disagree": 0}, "mean_difference": -0.35, "mean_absolute_difference_as_percent_of_the_mean_size": null, "mean_absolute_difference_in_changes_between_members_as_percent_of_their_mean_size": 8.3}}}]}